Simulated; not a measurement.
{"material": "amorphous As₁₆Ge₁₁Si₇Te₆₆", "family": "chalcogenide glasses", "design": {"Ge": 11, "As": 16, "Sb": 0, "Si": 7, "Ga": 0, "chalcogens": {"Te": 100}}, "nominal_atomic_percent": {"As": 16, "Ge": 11, "Si": 7, "Te": 66.0}, "method": "One small cell of this glass, which a learned potential quenched from the melt. r²SCAN-D3 in the DFT code relaxed the atoms without spin, in a cell whose volume the potential had set, and HSE06 was run on the result. A gap lies between a cell's highest filled and lowest empty levels at Γ. The gap without tail states leaves about four orbitals per hundred atoms out of each band. The formation energy is from the elements' crystals, with no correction. The quench is many orders of magnitude faster than any real melt's, and the glass has no hydrogen or pores, so a deposited film may be denser or lighter. This composition may crystallise or unmix when it is really melted. In tests r²SCAN-D3 lowered the potential's resting cells by 20 to 75 meV/atom, so the potential's structures are approximate.", "check_against_measurements": "None of these values has been checked against measurements.", "atoms_in_the_cell": {"As": 12, "Ge": 9, "Si": 6, "Te": 53}, "shows_crystalline_order": false, "formation_energy_ev_per_atom": 0.076, "r2scan_gap_ev": 0.488, "r2scan_gap_without_tail_states_ev": 0.944, "hse06_gap_ev": 0.7, "hse06_gap_without_tail_states_ev": 1.299, "relaxation": {"converged": true, "steps": 43, "energy_change_ev": -3.016, "largest_force_left_ev_per_angstrom": 0.045}, "structure_from_the_learned_potential": {"cubic_cell_side_angstrom": 14.019, "positions_angstrom": {"As": [[6.066, 7.967, 6.225], [7.335, 0.348, 2.79], [0.665, 6.274, 9.783], [3.664, 11.107, 6.332], [12.047, 0.706, 7.701], [2.835, 12.376, 9.924], [9.738, 11.882, 4.004], [1.518, 4.217, 0.544], [13.438, 2.957, 1.147], [0.644, 5.541, 5.814], [9.655, 0.434, 3.691], [0.761, 9.311, 11.214]], "Ge": [[7.241, 6.193, 2.554], [13.168, 5.814, 11.7], [14.009, 4.612, 8.06], [7.008, 2.784, 2.946], [7.202, 1.753, 10.385], [4.009, 12.697, 4.437], [2.696, 5.154, 10.625], [10.725, 8.013, 0.972], [7.477, 9.425, 2.365]], "Si": [[0.553, 9.296, 6.195], [2.201, 0.137, 1.477], [10.507, 3.337, 10.069], [0.199, 6.116, 13.867], [10.118, 11.859, 1.658], [10.323, 1.133, 9.274]], "Te": [[12.255, 6.56, 5.322], [6.099, 7.169, 10.063], [1.619, 8.181, 0.171], [1.282, 2.303, 8.133], [10.58, 13.629, 11.274], [13.663, 0.519, 9.742], [4.539, 13.067, 11.869], [10.651, 3.127, 4.416], [0.396, 9.564, 3.69], [3.017, 9.749, 9.913], [2.189, 7.468, 6.808], [4.439, 3.268, 2.727], [7.995, 0.029, 12.198], [6.981, 9.77, 10.553], [1.832, 3.202, 12.158], [9.415, 7.773, 3.3], [8.126, 0.89, 8.113], [2.229, 11.716, 0.749], [12.362, 8.667, 7.265], [11.348, 4.596, 8.064], [11.399, 7.72, 11.328], [8.21, 4.151, 10.714], [12.413, 6.099, 1.619], [11.228, 12.266, 7.322], [4.619, 1.776, 10.267], [1.951, 0.247, 3.976], [4.465, 11.207, 2.361], [5.011, 10.383, 12.732], [10.62, 0.292, 1.273], [2.113, 7.559, 2.866], [12.231, 12.082, 4.711], [13.56, 2.536, 3.754], [4.56, 4.387, 8.75], [7.986, 11.254, 0.511], [11.964, 3.509, 12.095], [12.998, 10.624, 9.708], [4.264, 6.677, 12.061], [3.37, 3.424, 6.408], [5.966, 7.834, 0.963], [7.995, 3.866, 5.137], [0.123, 0.584, 0.134], [6.616, 10.125, 4.784], [8.412, 7.109, 7.089], [4.305, 1.325, 0.71], [6.135, 0.07, 5.091], [5.404, 5.996, 4.57], [4.692, 12.805, 8.04], [0.307, 11.747, 12.161], [9.098, 9.356, 8.509], [1.167, 11.652, 6.904], [11.92, 10.371, 0.755], [8.113, 4.172, 1.078], [9.295, 7.119, 12.987]]}}, "structure_relaxed_by_dft": {"cubic_cell_side_angstrom": 14.019, "positions_angstrom": {"As": [[6.035, 6.993, 6.411], [7.431, 0.734, 2.507], [0.605, 6.384, 9.957], [3.86, 10.899, 6.184], [12.0, 0.702, 7.761], [2.954, 12.118, 9.584], [10.243, 12.592, 3.394], [1.191, 4.176, 0.821], [13.077, 2.912, 1.389], [0.42, 5.537, 5.979], [9.924, 0.991, 2.776], [0.665, 9.483, 11.359]], "Ge": [[7.613, 6.71, 2.594], [13.105, 5.729, 11.792], [13.871, 4.695, 8.282], [6.898, 3.063, 3.175], [6.952, 1.511, 10.202], [4.3, 12.67, 4.46], [2.609, 5.186, 10.803], [10.66, 8.255, 0.893], [7.139, 9.99, 2.376]], "Si": [[0.402, 9.429, 6.059], [2.26, 0.211, 1.863], [10.537, 3.113, 10.235], [0.011, 6.073, 14.008], [10.443, 12.121, 1.062], [10.354, 0.889, 9.466]], "Te": [[12.146, 6.756, 5.484], [6.362, 7.38, 10.195], [1.66, 7.963, 0.286], [1.211, 2.468, 7.981], [10.137, 13.078, 11.277], [14.003, 0.414, 9.401], [4.097, 13.356, 11.74], [10.672, 2.547, 4.78], [0.026, 9.654, 3.583], [2.888, 9.529, 10.02], [2.057, 7.553, 6.492], [4.458, 3.604, 2.393], [6.976, 13.42, 11.74], [6.818, 10.02, 11.058], [2.176, 3.191, 12.526], [9.46, 8.587, 3.252], [8.258, 0.587, 8.136], [2.07, 11.823, 1.098], [12.206, 8.914, 7.198], [11.224, 4.494, 8.193], [11.328, 7.5, 11.186], [8.189, 3.677, 11.05], [12.122, 6.185, 1.616], [11.3, 12.344, 6.917], [4.366, 1.793, 9.973], [2.314, 0.371, 4.359], [4.314, 10.895, 2.511], [4.903, 10.466, 12.902], [10.651, 0.319, 13.759], [1.785, 7.515, 3.03], [12.634, 12.64, 4.496], [13.423, 2.792, 3.997], [4.443, 4.639, 8.848], [8.073, 11.603, 0.503], [12.452, 3.181, 11.871], [12.952, 10.898, 9.983], [4.521, 6.353, 12.127], [3.558, 4.215, 6.328], [6.43, 7.98, 0.628], [7.414, 3.14, 5.755], [13.966, 0.468, 0.864], [7.267, 9.346, 6.234], [8.327, 5.689, 6.194], [4.353, 1.253, 0.895], [6.759, 13.587, 4.798], [5.354, 6.872, 3.893], [5.201, 11.861, 8.242], [0.522, 12.04, 12.044], [8.734, 8.876, 8.505], [1.393, 11.631, 6.889], [12.116, 10.377, 0.328], [8.607, 4.464, 1.82], [9.11, 7.576, 12.907]]}}, "run_times": ["a learned potential's quench at 0.5 K/ps in LAMMPS, 4 melts to a run, 4 runs (400 atoms): 4,824 to 4,891 s each on 4 vCPUs (AMD EPYC).", "a learned potential's quench of 6 small cells in LAMMPS (79 atoms): 162 s on 4 vCPUs (AMD EPYC).", "r²SCAN-D3 relaxation, 6 runs (77 to 82 atoms): 118 to 438 s each on 16 vCPUs (AMD EPYC).", "r²SCAN-D3 single point, 6 runs (77 to 82 atoms): 9 to 25 s each on 16 vCPUs (AMD EPYC, Intel Xeon).", "HSE06 single point, 6 runs (77 to 82 atoms): 27 to 51 s each on 16 vCPUs (AMD EPYC, Intel Xeon)."]}